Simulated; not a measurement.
{"material": "Pm-3m RbCaF₃(110) on F-43m SiGe(110)", "family": "junctions of semiconductors and insulators", "design": {"substrate": "SiGe", "film": "RbCaF3", "fit": 1}, "method": "One abrupt interface between two stoichiometric slabs in vacuum, at 0 K, with the film strained to the substrate. Indices are on the axes of each space group's standard setting. Each crystal was relaxed beforehand in r²SCAN+rVV10 in VASP. The learned potential PET-MAD ranked its faces and endings, and with D3 chose the arrangement, and but for magnetic metals and some other magnets set the film's thinning and inner displacements and each slab's far face, which DFT holds as they are. r²SCAN+rVV10 in our DFT code (PAW, 480 eV, dipole correction) relaxed up to 6 Å on each side of the interface, and the same atoms of each slab alone, for up to three pairs of endings. The values are those of the pair with the highest work of separation less the cost of its two cuts, which is the potential's less what the bare slabs gain in DFT. Band edges are those of the unstrained bulk crystals in HSE06, plus any spin–orbit shift from r²SCAN in VASP, lined up by the atoms' potentials in each slab's middle, and followed to the interface along any field there.", "check_against_measurements": {"summary": "The valence offsets were compared with published measurements on 103 pairs, whatever face was measured, and the conduction offsets on 40, many of them derived from measured gaps. They were 0.91 and 0.93 eV off (root mean square). Half of the valence offsets were within 0.38 eV, but 19 missed by over 1 eV, and the worst by 3.9 eV. Sorted afterwards, those with a face that is said to be made neutral by a partly filled plane, or with a warning of a field, did no better than predicting no change, and those with a gap of over 6 eV were about 1.2 eV off. The work and the dipole are unchecked. About a fifth of the library was added after this comparison: most of its magnets, ordered alloys and semimetals, every crystal of over 24 atoms, and those with Pr, Nd or a noble gas.", "properties": {"valence offset": {"bar": "missed, with a mean error in a change of 0.92 eV, against a bar of 0.35 and 1.76 for predicting no change", "least_change_taken_as_resolved": "0.95 eV"}, "conduction offset": {"bar": "missed, with a mean error in a change of 0.70 eV, against a bar of 0.35 and 1.42 for predicting no change", "least_change_taken_as_resolved": "0.95 eV"}}}, "known_limit": "Our DFT code often warns that a k-mesh, which is shifted off Γ, lacks the crystal's symmetry. For 107 bulk crystals with that warning, the HSE06 gaps were within 0.1 eV of VASP's. Its effect on the slabs is untested.", "warnings": ["Nothing tests how far the two crystals would react in time, or whether this interface could be grown. Other faces, endings or oxygen contents can give very different values."], "caution": "Some of these results are doubtful; see the notes after them.", "substrate": {"formula": "SiGe", "space_group": "F-43m", "lattice_lengths_A": [5.53, 5.53, 5.53], "face": "(110)", "cells_in_the_ending": 1, "outer_planes_before_relaxing": "SiGe, SiGe at 2.0 Å", "on_the_relaxed_bare_face": "each element's outermost atom lies at a depth of 0.0 Å for Ge and 0.8 Å for Si", "hse06_gap_eV": 1.01, "r2scan_rvv10_gap_without_spin_orbit_coupling_eV": 0.72, "spin_orbit_coupling_included": true, "bare_ionisation_energy_eV": 5.16, "bare_electron_affinity_eV": 4.15}, "film": {"formula": "RbCaF3", "space_group": "Pm-3m", "lattice_lengths_A": [4.438, 4.438, 4.438], "face": "(110)", "cells_in_the_ending": 1, "outer_planes_before_relaxing": "F, RbCaF at 1.6 Å (the cut goes through a plane of F₂, and leaves it partly filled, with F)", "on_the_relaxed_bare_face": "each element's outermost atom lies at a depth of 0.0 Å for F, 1.0 Å for Rb and 1.0 Å for Ca", "note": "The lattice lengths are the unstrained crystal's, and the bare levels the strained film's.", "hse06_gap_eV": 8.72, "r2scan_rvv10_gap_without_spin_orbit_coupling_eV": 7.38, "spin_orbit_coupling_included": true, "bare_ionisation_energy_eV": 9.41, "bare_electron_affinity_eV": 0.69}, "fit": "3 cells of RbCaF₃(110) on 4 of SiGe(110), with [1-11] along [1-10], in 86.5 Å² and 194 atoms; the film is strained by +1.8% and +1.8% in the plane and −1.3% along its normal", "values": {"valence_offset_eV": -6.23, "conduction_offset_eV": 1.48, "work_of_separation_J_per_m2": 0.95, "shortest_distance_across_A": 1.69, "interface_dipole_eV": -1.98, "alignment": "straddling (type I), with the lower conduction edge in SiGe and the higher valence edge in SiGe"}, "standard_errors": {}, "definitions": {"valence_offset_eV": "The film's valence edge less the substrate's.", "conduction_offset_eV": "The film's conduction edge less the substrate's.", "work_of_separation_J_per_m2": "The energy to part the interface into two relaxed slabs, with the film still strained.", "shortest_distance_across_A": "The shortest distance between an atom of the substrate and one of the film.", "interface_dipole_eV": "How far joining raises the film's levels against the substrate's, from where a common vacuum level puts them."}, "search": ["the learned potential PET-MAD, with D3's dispersion, relaxed 32 placings, and has a work of separation of 1.05 J/m² for this one", "SiGe ends, before relaxing and in one cell of its face, in SiGe, SiGe at 2.0 Å", "RbCaF₃ ends, before relaxing and in one cell of its face, in F, RbCaF at 1.6 Å (the cut goes through a plane of F₂, and leaves it partly filled, with F)", "the far face of SiGe, away from the interface, is capped with hydrogen, which the count of atoms includes"], "other_endings": [], "bonding": "shortest distance across 1.69 Å (F–Si, the film's atom first); contacts within 1.17 times their covalent radii and 0.7 Å of both atoms' shortest: F–Si 2.3 per nm² at 1.69–1.74 Å, F–Ge 1.2 per nm² at 1.93 Å, Ca–Ge 2.3 per nm² at 3.04–3.35 Å, Ca–Si 1.2 per nm² at 3.11 Å, Rb–Ge 2.3 per nm² at 3.36–3.48 Å, Rb–Si 2.3 per nm² at 3.72–3.84 Å", "structure": {"cell_A": [[7.821, 0.0, 0.0], [0.0, 11.061, 0.0], [0.0, 0.0, 56.0]], "symbols": "Ge Si Ge Si Ge Si Ge Si Ge Si Ge Si Ge Si Ge Si Ge Si Ge Si Ge Si Ge Si H H Ge Si Ge Si Ge Si Ge Si Ge Si Ge Si Ge Si Ge Si Ge Si Ge Si Ge Si Ge Si H H Ge Si Ge Si Ge Si Ge Si Ge Si Ge Si Ge Si Ge Si Ge Si Ge Si Ge Si Ge Si H H Ge Si Ge Si Ge Si Ge Si Ge Si Ge Si Ge Si Ge Si Ge Si Ge Si Ge Si Ge Si H H F Rb Ca F F F Rb Ca F F F Rb Ca F F F Rb Ca F F F Rb Ca F F F Rb Ca F F F Rb Ca F F F Rb Ca F F F Rb Ca F F F Rb Ca F F F Rb Ca F F F Rb Ca F F F Rb Ca F F F Rb Ca F F F Rb Ca F F F Rb Ca F F F Rb Ca F F F Rb Ca F F", "substrate_atoms": 104, "positions_from_the_learned_potential_A": [[1.96, 2.75, 8.22], [3.92, 1.4, 8.2], [0.01, 0.0, 10.14], [1.96, 4.15, 10.14], [1.96, 2.77, 12.09], [0.0, 1.38, 12.09], [0.0, 0.0, 14.04], [1.96, 4.15, 14.04], [1.96, 2.77, 16.0], [0.0, 1.38, 16.0], [0.0, 5.53, 17.96], [1.96, 4.15, 17.96], [1.96, 2.77, 19.91], [0.0, 1.38, 19.91], [0.0, 0.0, 21.87], [1.96, 4.15, 21.87], [1.96, 2.77, 23.82], [0.0, 1.38, 23.82], [0.01, 0.03, 25.82], [1.96, 4.14, 25.8], [1.97, 2.83, 27.81], [0.01, 1.41, 27.82], [7.78, 0.16, 29.88], [2.13, 4.03, 29.92], [1.96, 3.64, 6.96], [3.92, 0.52, 6.99], [1.96, 8.28, 8.22], [3.92, 6.93, 8.2], [0.01, 5.53, 10.14], [1.96, 9.68, 10.14], [1.96, 8.3, 12.09], [0.0, 6.91, 12.09], [0.0, 5.53, 14.04], [1.96, 9.68, 14.04], [1.96, 8.3, 16.0], [0.0, 6.91, 16.0], [0.0, 11.06, 17.96], [1.96, 9.68, 17.96], [1.96, 8.3, 19.91], [0.0, 6.91, 19.91], [0.0, 5.53, 21.87], [1.96, 9.68, 21.87], [1.96, 8.3, 23.82], [0.0, 6.91, 23.82], [0.01, 5.53, 25.78], [1.94, 9.67, 25.78], [1.97, 8.27, 27.73], [7.82, 6.9, 27.75], [0.07, 5.25, 29.53], [1.95, 9.86, 29.53], [1.96, 9.17, 6.96], [3.92, 6.05, 6.99], [5.87, 2.75, 8.22], [0.01, 1.4, 8.2], [3.92, 0.0, 10.14], [5.87, 4.15, 10.14], [5.87, 2.77, 12.09], [3.91, 1.38, 12.09], [3.91, 0.0, 14.04], [5.87, 4.15, 14.04], [5.87, 2.77, 16.0], [3.91, 1.38, 16.0], [3.91, 5.53, 17.96], [5.87, 4.15, 17.96], [5.87, 2.77, 19.91], [3.91, 1.38, 19.91], [3.91, 0.0, 21.87], [5.87, 4.15, 21.87], [5.87, 2.77, 23.82], [3.91, 1.38, 23.82], [3.9, 11.05, 25.77], [5.86, 4.16, 25.76], [5.84, 2.72, 27.65], [3.88, 1.36, 27.73], [3.87, 0.23, 29.85], [5.68, 4.19, 29.51], [5.87, 3.64, 6.96], [0.01, 0.52, 6.99], [5.87, 8.28, 8.22], [0.01, 6.93, 8.2], [3.92, 5.53, 10.14], [5.87, 9.68, 10.14], [5.87, 8.3, 12.09], [3.91, 6.91, 12.09], [3.91, 5.53, 14.04], [5.87, 9.68, 14.04], [5.87, 8.3, 16.0], [3.91, 6.91, 16.0], [3.91, 11.06, 17.96], [5.87, 9.68, 17.96], [5.87, 8.3, 19.91], [3.91, 6.91, 19.91], [3.91, 5.53, 21.87], [5.87, 9.68, 21.87], [5.87, 8.3, 23.82], [3.91, 6.91, 23.82], [3.9, 5.54, 25.78], [5.88, 9.68, 25.78], [5.83, 8.26, 27.73], [3.9, 6.85, 27.79], [3.94, 5.76, 29.91], [5.81, 10.04, 29.29], [5.87, 9.17, 6.96], [0.01, 6.05, 6.99], [7.59, 10.9, 49.04], [7.22, 8.4, 47.96], [6.06, 0.93, 47.99], [4.49, 10.33, 48.06], [1.92, 9.38, 46.71], [7.05, 0.22, 46.2], [4.65, 10.22, 44.87], [0.75, 10.2, 44.96], [7.31, 8.33, 44.94], [7.28, 0.05, 43.39], [2.07, 9.27, 43.39], [7.28, 8.35, 41.84], [5.98, 0.97, 41.84], [4.68, 10.19, 41.84], [2.07, 9.27, 40.29], [7.28, 0.05, 40.29], [4.68, 10.19, 38.74], [0.77, 10.19, 38.74], [7.28, 8.35, 38.74], [7.28, 0.05, 37.19], [2.07, 9.27, 37.19], [7.3, 8.32, 35.76], [5.98, 0.99, 35.68], [4.66, 10.2, 35.7], [2.07, 9.2, 34.07], [7.26, 0.11, 34.07], [4.7, 10.16, 32.92], [0.75, 10.2, 32.63], [7.08, 8.49, 32.79], [1.97, 8.94, 30.99], [2.38, 3.53, 49.04], [2.01, 1.03, 47.96], [0.84, 4.61, 47.99], [7.1, 2.95, 48.06], [4.52, 2.01, 46.71], [1.84, 3.9, 46.2], [7.26, 2.85, 44.87], [3.36, 2.83, 44.96], [2.1, 0.96, 44.94], [2.07, 3.74, 43.39], [4.68, 1.9, 43.39], [2.07, 0.97, 41.84], [0.77, 4.66, 41.84], [7.28, 2.82, 41.84], [4.68, 1.9, 40.29], [2.07, 3.74, 40.29], [7.28, 2.82, 38.74], [3.37, 2.82, 38.74], [2.07, 0.97, 38.74], [2.07, 3.74, 37.19], [4.68, 1.9, 37.19], [2.09, 0.98, 35.76], [0.78, 4.66, 35.64], [7.29, 2.83, 35.65], [4.79, 1.78, 33.94], [2.06, 3.74, 33.98], [7.48, 2.75, 32.76], [3.46, 2.78, 32.47], [2.08, 0.96, 32.89], [5.59, 3.14, 30.82], [4.99, 7.22, 49.04], [4.62, 4.71, 47.96], [3.45, 8.3, 47.99], [1.89, 6.64, 48.06], [7.13, 5.69, 46.71], [4.44, 7.59, 46.2], [2.04, 6.53, 44.87], [5.97, 6.51, 44.96], [4.71, 4.64, 44.94], [4.68, 7.43, 43.39], [7.28, 5.58, 43.39], [4.68, 4.66, 41.84], [3.37, 8.35, 41.84], [2.07, 6.5, 41.84], [7.28, 5.58, 40.29], [4.68, 7.43, 40.29], [2.07, 6.5, 38.74], [5.98, 6.5, 38.74], [4.68, 4.66, 38.74], [4.68, 7.43, 37.19], [7.28, 5.58, 37.19], [4.7, 4.66, 35.75], [3.37, 8.34, 35.69], [2.07, 6.5, 35.68], [7.33, 5.62, 34.03], [4.56, 7.49, 33.98], [2.02, 6.54, 32.79], [5.92, 6.5, 32.55], [4.7, 4.64, 32.95], [7.67, 6.29, 31.09]], "relaxed_positions_A": [[1.96, 2.75, 8.22], [3.92, 1.4, 8.2], [0.01, 0.0, 10.14], [1.96, 4.15, 10.14], [1.96, 2.77, 12.09], [0.0, 1.38, 12.09], [0.0, 0.0, 14.04], [1.96, 4.15, 14.04], [1.96, 2.77, 16.0], [0.0, 1.38, 16.0], [0.0, 5.53, 17.96], [1.96, 4.15, 17.96], [1.96, 2.77, 19.91], [0.0, 1.38, 19.91], [0.0, 0.0, 21.87], [1.96, 4.15, 21.87], [1.96, 2.77, 23.82], [0.0, 1.38, 23.82], [0.01, 0.04, 25.82], [1.96, 4.14, 25.79], [1.97, 2.86, 27.83], [0.02, 1.44, 27.79], [7.78, 0.17, 29.85], [2.11, 4.06, 29.95], [1.96, 3.64, 6.96], [3.92, 0.52, 6.99], [1.96, 8.28, 8.22], [3.92, 6.93, 8.2], [0.01, 5.53, 10.14], [1.96, 9.68, 10.14], [1.96, 8.3, 12.09], [0.0, 6.91, 12.09], [0.0, 5.53, 14.04], [1.96, 9.68, 14.04], [1.96, 8.3, 16.0], [0.0, 6.91, 16.0], [0.0, 11.06, 17.96], [1.96, 9.68, 17.96], [1.96, 8.3, 19.91], [0.0, 6.91, 19.91], [0.0, 5.53, 21.87], [1.96, 9.68, 21.87], [1.96, 8.3, 23.82], [0.0, 6.91, 23.82], [0.0, 5.53, 25.77], [1.94, 9.67, 25.79], [1.98, 8.27, 27.74], [7.83, 6.9, 27.75], [0.06, 5.24, 29.52], [1.96, 9.87, 29.5], [1.96, 9.17, 6.96], [3.92, 6.05, 6.99], [5.87, 2.75, 8.22], [0.01, 1.4, 8.2], [3.92, 0.0, 10.14], [5.87, 4.15, 10.14], [5.87, 2.77, 12.09], [3.91, 1.38, 12.09], [3.91, 0.0, 14.04], [5.87, 4.15, 14.04], [5.87, 2.77, 16.0], [3.91, 1.38, 16.0], [3.91, 5.53, 17.96], [5.87, 4.15, 17.96], [5.87, 2.77, 19.91], [3.91, 1.38, 19.91], [3.91, 0.0, 21.87], [5.87, 4.15, 21.87], [5.87, 2.77, 23.82], [3.91, 1.38, 23.82], [3.89, 11.06, 25.78], [5.86, 4.17, 25.75], [5.84, 2.75, 27.66], [3.89, 1.39, 27.72], [3.87, 0.26, 29.85], [5.67, 4.2, 29.53], [5.87, 3.64, 6.96], [0.01, 0.52, 6.99], [5.87, 8.28, 8.22], [0.01, 6.93, 8.2], [3.92, 5.53, 10.14], [5.87, 9.68, 10.14], [5.87, 8.3, 12.09], [3.91, 6.91, 12.09], [3.91, 5.53, 14.04], [5.87, 9.68, 14.04], [5.87, 8.3, 16.0], [3.91, 6.91, 16.0], [3.91, 11.06, 17.96], [5.87, 9.68, 17.96], [5.87, 8.3, 19.91], [3.91, 6.91, 19.91], [3.91, 5.53, 21.87], [5.87, 9.68, 21.87], [5.87, 8.3, 23.82], [3.91, 6.91, 23.82], [3.9, 5.53, 25.78], [5.88, 9.71, 25.78], [5.84, 8.24, 27.74], [3.91, 6.86, 27.77], [3.92, 5.78, 29.91], [5.81, 10.08, 29.21], [5.87, 9.17, 6.96], [0.01, 6.05, 6.99], [7.6, 10.89, 49.0], [7.23, 8.38, 47.92], [6.07, 0.91, 47.96], [4.5, 10.31, 48.02], [1.93, 9.36, 46.68], [7.06, 0.2, 46.17], [4.66, 10.2, 44.84], [0.76, 10.18, 44.92], [7.32, 8.31, 44.9], [7.29, 0.03, 43.35], [2.08, 9.25, 43.35], [7.29, 8.33, 41.8], [5.99, 0.96, 41.8], [4.69, 10.17, 41.8], [2.08, 9.25, 40.25], [7.29, 0.03, 40.25], [4.69, 10.17, 38.71], [0.78, 10.17, 38.71], [7.29, 8.33, 38.71], [7.29, 0.03, 37.16], [2.08, 9.25, 37.16], [7.3, 8.3, 35.65], [5.99, 0.97, 35.63], [4.68, 10.18, 35.71], [2.04, 9.18, 34.07], [7.3, 0.08, 34.08], [4.69, 10.12, 32.88], [0.76, 10.17, 32.59], [7.06, 8.49, 32.82], [2.0, 8.98, 30.99], [2.39, 3.51, 49.0], [2.02, 1.01, 47.92], [0.85, 4.59, 47.96], [7.11, 2.93, 48.02], [4.53, 1.99, 46.68], [1.85, 3.88, 46.17], [7.27, 2.83, 44.84], [3.37, 2.81, 44.92], [2.11, 0.94, 44.9], [2.08, 3.72, 43.35], [4.69, 1.88, 43.35], [2.08, 0.96, 41.8], [0.78, 4.64, 41.8], [7.29, 2.8, 41.8], [4.69, 1.88, 40.25], [2.08, 3.72, 40.25], [7.29, 2.8, 38.71], [3.38, 2.8, 38.71], [2.08, 0.96, 38.71], [2.08, 3.72, 37.16], [4.69, 1.88, 37.16], [2.08, 0.99, 35.66], [0.79, 4.64, 35.59], [7.3, 2.81, 35.67], [4.79, 1.77, 33.93], [2.1, 3.69, 34.01], [7.53, 2.72, 32.69], [3.49, 2.75, 32.42], [2.11, 0.92, 32.89], [5.56, 3.14, 30.85], [5.0, 7.2, 49.0], [4.63, 4.7, 47.92], [3.46, 8.28, 47.96], [1.9, 6.62, 48.02], [7.14, 5.68, 46.68], [4.45, 7.57, 46.17], [2.05, 6.52, 44.84], [5.98, 6.5, 44.92], [4.72, 4.62, 44.9], [4.69, 7.41, 43.35], [7.29, 5.56, 43.35], [4.69, 4.64, 41.8], [3.38, 8.33, 41.8], [2.08, 6.49, 41.8], [7.29, 5.56, 40.25], [4.69, 7.41, 40.25], [2.08, 6.49, 38.71], [5.99, 6.49, 38.71], [4.69, 4.64, 38.71], [4.69, 7.41, 37.16], [7.29, 5.56, 37.16], [4.69, 4.63, 35.67], [3.37, 8.32, 35.64], [2.08, 6.47, 35.7], [7.32, 5.62, 34.04], [4.58, 7.46, 33.98], [2.04, 6.51, 32.74], [5.93, 6.47, 32.51], [4.69, 4.63, 32.97], [7.67, 6.31, 31.11]], "largest_force_eV_per_A": 0.036}, "notes_on_the_results": {"warnings": ["Alone, the slab of SiGe has states deep in its gap, as a face that isn't fully reconstructed does. Its bare levels, the dipole and the work may therefore be far from a real surface's, and so may the line-up where the crystals hardly bond.", "RbCaF₃'s bare levels, and so the dipole, are those of its partly filled plane, and may be far from a real surface's. So may the line-up, where the crystals hardly bond.", "The joined cell has rearranged, moving an atom of F in RbCaF₃ by 1.5 Å, and another search could end elsewhere."]}, "run_times": ["structure search with the learned potential PET-MAD and D3 (194 atoms): 515 s on 16 vCPUs (AMD EPYC).", "r²SCAN+rVV10 potentials and edges of a bulk crystal in our DFT code, 2 runs (2 to 5 atoms): 3 s each on 16 vCPUs (AMD EPYC).", "HSE06 band edges of a bulk crystal in our DFT code, 2 runs (2 to 5 atoms): 4 to 7 s each on 16 vCPUs (AMD EPYC, Intel Xeon).", "r²SCAN+rVV10 relaxation of a slab in our DFT code, 3 runs (90 to 194 atoms): 73 to 570 s each on 16 vCPUs (AMD EPYC).", "r²SCAN+rVV10 single point of a slab in our DFT code, 3 runs (90 to 194 atoms): 51 to 248 s each on 16 vCPUs (AMD EPYC)."]}